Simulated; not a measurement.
{"film": "amorphous In–Zn oxide (In:Zn = 1:5)", "defect": "one F in place of an O", "series": "F atoms in place of O in amorphous In–Zn oxide (In:Zn = 1:5), from site to site", "method": "Plane-wave PAW DFT in our DFT code, at the one k-point (¼, ¼, ¼) and at the film's own fixed lattice. r²SCAN found the structures, with the middle of a smooth cutoff at 330 eV in the searches and then at 540 eV. HSE06, DD-PBE0 and HISS are single points at those structures, at 510 eV. DD-PBE0 has 1/ε∞ = 0.253 of exact exchange, by the film's calculated ε∞, and HISS is a double range-separated hybrid. An even number of electrons was relaxed without spin, and then tested for a lower magnetic state in r²SCAN, but not in the hybrids. \"HSE06, relaxed\" is no single point, but has each structure converged again in HSE06. At each charge DFT relaxed starting structures about the site. Where a first round of those gave a form of the wanted sort, with an even number of electrons, a learned potential proposed more. The lowest form of that sort was taken, which needn't be the lowest in the cell. Where hops were searched, it then settled, step by step, into any lower minimum that it reaches with its charge kept, either over less than 0.2 eV or, if that minimum is no hop away, by a way no higher than its lowest hop. The film wasn't annealed about it. At +1 it's the ion F⁻ at the chosen O's site, or within 2.5 Å of it. At −1, r²SCAN searched for a form that traps two further electrons on metals, of which one lies within 4.2 Å of that site or of the ion. Where there is none, or the level (+1/−1) lies over the conduction edge, it's a shallow donor as far as this search shows, and any such trap is at most metastable. Its starts had the ion at or beside its site, so that form and level are for an ion that has had no time to diffuse away. Parting into a neutral vacancy and a distant ion is often lower, and is estimated apart, where both were calculated. That adds the vacancy's formation energy to that of the added ion that is its cell's lowest in r²SCAN, with no interaction or barrier. Charge 0 wasn't searched, since all three traps of one electron that we tested gave it to the band in a larger cell. A hop moves the defect by over 1.5 Å, or changes which anions are bonded to each other. It keeps its charge all the way, and in r²SCAN has a barrier back of at least 0.15 eV. Ways on which the charge leaves for a band weren't aimed at, and don't count. A move of under 2.5 Å counts only if the ion both loses a metal and gains one. Changing places with an O was hardly searched. A hop may only cross the void that it's in, and leaving that can take several times as much, so the lowest doesn't show how mobile it is. Its hops were aimed at places between the film's atoms. Most leave its own site vacant, though an O may move in. Those by way of a second vacancy, which may be far lower, weren't searched. A hop's barrier is r²SCAN's highest saddle over the start, with no zero-point energy or correction for images. Where it has several, those within 0.1 eV of that one were tested too, and some lower ones, as where its prefactor is large. Its rate adds the waiting time over any of them that lengthens the wait by a quarter or more in some method. An untested one may still be the slowest. A rate is along that one way, and counts no time in any minimum but the start. A hop's end may fall further. A single hop may be undone, so these aren't the activation energies of diffusion. Climbing-image nudged elastic bands (NEBs) ran towards the likeliest neighbouring minima. A saddle was sought at each hump, and any that converged was relaxed down both sides, until saddles, or NEBs with no hump, joined the two ends, or a few rounds had run. The lowest hops found are given, with each sort of end in turn. Rates are from harmonic transition-state theory with quantum modes and no thermal expansion, times Skodje and Truhlar's tunnelling factor for a parabolic barrier. A prefactor is one saddle's rate divided by exp(−barrier/kT), so it includes the zero-point energy, which the barrier leaves out. Every method's rate has r²SCAN's prefactor, in which any other mode within 15 cm⁻¹ of zero counts as 15. The modes are the whole cell's, at the lower cutoff. Structures and charges are r²SCAN's. A way that was still unjoined after a few rounds of NEBs was dropped, unless those put it under every joined hop, in which case more were run. In, Ga and Zn count as bonded to O, F or N within 2.65, 2.35 and 2.5 Å, and to Cl within 0.35 more. Two anions are bonded within 2.1 Å, or 2.3 with Cl. A metal's count of O leaves out an added O₂. Its bond to O is broken or made if it passes that length by 0.15 Å on both sides.", "film's_making": "The film is modelled by 6 cubic, periodic and stoichiometric cells of 150 atoms, with no surface and no hydrogen of their own. A learned potential cooled each from a melt, at 30 K/ps from 1,900 to 700 K, at no pressure. Most compositions were cooled more slowly, but those like this one then tend to crystallise. 2 more of this film's cells were dropped for beginning to crystallise. r²SCAN relaxed the cells to zero pressure, though a cube keeps a shear stress of about 1 GPa, and aged them: it put a vacancy (neutral, and +2) or a proton at each O, or a hydride beside each metal atom, relaxed, undid that and relaxed again, and kept any form that was over 0.04 eV lower with no O–O or metal–metal bond. A wider search can still find lower ones. A sputtered or ALD film isn't made so, and its structure may differ.", "known_errors": "At 14 sites of seven such defects in two compositions, r²SCAN's search was repeated with about twice the starts and paths. Two, of F and Cl in an O's place, found lower starts and hadn't ended. Of the others' 14 lowest barriers, eight stayed within 0.05 eV, and six fell, by 3 to 23%, so a lower hop is often missed. Converged again in cells four times as large, in r²SCAN at the lower cutoff, 13 barriers moved by 0.06 eV (root mean square; 4% of their mean), and one of them by about 20%. Another, which moves 26 atoms, didn't converge there. At the same structures, 94 r²SCAN barriers, none of them O₂'s, differed in VASP by 0.05 eV (root mean square; 4% of their mean), and the oxide ion's by 9%. Against the RPA at the same structures, 131 barriers of F, Cl, N₂ and the oxide ion differed by 8% in r²SCAN, 4% in HSE06, 5% in DD-PBE0 and 14% in HISS (root mean squares, over their mean of 1.3 eV). These defects' prefactors weren't tested, and nor was the harmonic approximation.", "lab_check": "We know of no measured barrier or rate that is surely this defect's, so these values are unchecked.", "cell": {"atoms": "In12 Zn60 O78", "side_Å": 12.22, "film's_density_g/cm³": 5.92}, "site": "cell 6, site 120 (Zn4), an O that was chosen at random, apart from its cell's others", "charges": [{"charge": "+1", "start": {"it_is": "a fluoride ion", "its_anions": [{"atom": "F", "its_metals_(and_how_many_O_each_has)": "Zn at 1.96 Å (3 O), Zn at 2.17 Å (4 O), Zn at 2.20 Å (5 O), Zn at 2.39 Å (4 O)", "Bader_charge_e": -0.8}]}, "search": "72 relaxations at neighbouring places, 67 NEBs and 73 saddles, some of which may be the same", "hops": [{"hop": "F moves to another place", "its_move_Å": 3.2, "its_metals": {"kept": "none", "lost": "Zn4", "gained": "InZn2"}, "from_its_site_at_the_start_and_the_end_Å": [0.3, 2.9], "an_O_ends_within_1_Å_of_where_it_was": false, "saddles_on_the_way": 8, "at_the_highest": "a rearrangement on the way", "film's_change": {"furthest_move": "F by 3.20 Å", "move_over_0.5_Å": "1 F, 3 O, 2 Zn and 1 In", "bonds_broken": "2 In–O and 3 Zn–O", "bonds_made": "3 Zn–O"}, "saddle": {"its_unstable_mode_moves_most": "O", "its_anions": [{"atom": "F", "its_metals_(and_how_many_O_each_has)": "Zn at 2.09 Å (3 O), In at 2.17 Å (4 O), Zn at 2.27 Å (4 O), Zn at 2.46 Å (4 O)", "Bader_charge_e": -0.8}], "moving_O's_metals": "Zn at 1.94 Å (4 O), Zn at 1.94 Å (4 O), Zn at 1.97 Å (3 O), Zn at 2.45 Å (5 O)", "atoms_within_3.5_Å_of_the_moving_O_xyz": "O 0.00 0.00 0.00; Zn 1.86 0.49 0.28; Zn -0.92 0.77 1.53; Zn -0.85 -0.67 -1.64; Zn 0.09 -2.43 0.32; Zn 0.78 1.94 -1.78; O 0.44 -2.05 -1.80; O -1.74 2.40 0.71; O -1.08 -2.33 1.86; O -2.48 0.19 -2.04; O 2.44 0.34 2.09; O 2.30 2.21 -0.65; Zn -2.40 1.95 -1.09; O 3.14 -0.40 -0.94; O -0.20 0.32 3.32; Zn 2.42 -2.13 -1.36", "imaginary_wavenumber_cm⁻¹": 94}, "end": {"it_is": "a fluoride ion", "its_anions": [{"atom": "F", "its_metals_(and_how_many_O_each_has)": "Zn at 2.08 Å (3 O), In at 2.15 Å (4 O), Zn at 2.21 Å (4 O)", "Bader_charge_e": -0.8}]}, "end_over_the_start_eV": {"r²SCAN": 1.14, "HSE06": 1.18, "DD-PBE0": 1.18, "HISS": 1.27, "HSE06, relaxed": 1.17}, "barrier_eV": {"r²SCAN": 1.47, "HSE06": 1.52, "DD-PBE0": 1.53, "HISS": 1.63, "HSE06, relaxed": 1.51}, "barrier's_range_across_methods": {"eV": 0.15, "percent_of_their_mean": 10}, "zero-point_change_eV": -0.03, "other_saddles_that_slow_it": [{"over_r²SCAN's_highest_eV": {"r²SCAN": -0.09, "HSE06": -0.1, "DD-PBE0": -0.1, "HISS": -0.16}, "imaginary_wavenumber_cm⁻¹": 77, "zero-point_change_eV": -0.02, "prefactor_THz": {"100 °C": 24.0, "250 °C": 25.0, "400 °C": 25.0}}], "rates": {"100 °C": {"prefactor_THz": 200.0, "log10_of_the_rate_per_second": {"r²SCAN": -5.8, "HSE06": -6.3, "DD-PBE0": -6.4, "HISS": -7.7, "HSE06, relaxed": -6.2}, "range_in_decades": 1.9}, "250 °C": {"prefactor_THz": 200.0, "log10_of_the_rate_per_second": {"r²SCAN": -0.2, "HSE06": -0.6, "DD-PBE0": -0.7, "HISS": -1.5, "HSE06, relaxed": -0.5}, "range_in_decades": 1.2}, "400 °C": {"prefactor_THz": 200.0, "log10_of_the_rate_per_second": {"r²SCAN": 2.9, "HSE06": 2.6, "DD-PBE0": 2.5, "HISS": 1.9, "HSE06, relaxed": 2.7}, "range_in_decades": 0.9}}, "notes": ["Its rates count the other saddle given too, while the barrier and the prefactor beside them are those of r²SCAN's highest alone. A height over it is from single points at both saddles, as the search left them, with spin tested only at a narrow gap. Relaxed HSE06 takes HSE06's."]}], "barriers_of_the_other_hops_that_were_found,_in_r²SCAN_at_the_lower_cutoff_eV": [2.12, 2.17, 2.26, 2.37, 2.51, 2.67, 2.68, 2.81], "notes": ["While its hops were searched, it settled 0.70 eV under the first search's lowest form, in r²SCAN, and they start from there."]}], "note_on_the_runs": "A run of rough relaxations has up to four, with the time of all and the steps of the longest.", "run_times": ["rough r²SCAN relaxations of a search, in our DFT code, 20 runs (150 atoms): 176 to 820 s each on 4 vCPUs (AMD EPYC, AMD EPYC 9755).", "rough r²SCAN bands, with their saddles and descents, in our DFT code, 67 runs (150 atoms): 121 to 5,858 s each on 4 vCPUs (AMD EPYC, AMD EPYC 9755, Intel Xeon).", "r²SCAN saddle search and single point, in our DFT code (150 atoms): 188 s on 8 vCPUs (AMD EPYC).", "single points in HSE06, DD-PBE0, HISS, with the search for lower states, in our DFT code, 2 runs (150 atoms): 42 to 49 s each on one H100.", "HSE06 saddle search and single point, in our DFT code (150 atoms): 24 s on one H100.", "r²SCAN relaxation and single point, in our DFT code (150 atoms): 174 s on 8 vCPUs (Intel Xeon).", "HSE06 relaxation and single point, in our DFT code (150 atoms): 21 s on one H100.", "the whole cell's rough r²SCAN force constants, by finite differences, in our DFT code, 3 runs (150 atoms): 151 to 152 s each on one H100.", "single points in r²SCAN, HSE06, DD-PBE0, HISS, with the search for lower states, in our DFT code, 2 runs (150 atoms): 38 to 59 s each on one H100."]}